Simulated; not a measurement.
{"formula": "MnNbTe2", "space_group": "Cmce", "property": "magnetic ground state among collinear orders", "method": {"name": "r²SCAN+rVV10", "program": "dft", "known_error": "On metals of V to Ni other than oxides and halides in our tests, it told rightly whether a magnet has a net moment or is an antiferromagnet in 82 of 96, made strong magnets' net moments 14% too large on average, and gave moments to 13 of 22 that have no magnetic order. Its competing phases and elements may have used any of our builds. Put on one zero, their energies agreed within 0.13 meV per atom in nine of ten, but about one magnetic run in fifty ended in another state."}, "notes": ["The moments are spins alone, and a site's is that within a sphere whose radius is about 0.4 of its atom's shortest bond.", "The values with spin–orbit coupling rest on a further run, with no atom moved and the spins started along c. All the others leave it out.", "Plain r²SCAN's moments in the antiferromagnetic metals that we tested were about right where the measured ones are large, but 1 to 2 μB too high where those are about 2 μB or less. Plain r²SCAN also gives moments, small or large, to many metals that have no magnetic order."], "caution": "Some of these results are doubtful; see the notes after them.", "structure": {"cell": {"a": 8.348, "b": 14.871, "c": 6.372}, "sites": [["Mn", "8f", 0, 0.0685, 0.149], ["Nb", "8d", 0.276, 0, 0], ["Te", "8e", 0.25, 0.1645, 0.25], ["Te", "8f", 0, 0.1052, 0.735]], "relaxed_in": "r²SCAN+rVV10", "starting_structure": "a guess, made by putting other elements into another crystal's structure, and relaxing or resizing it with learned potentials"}, "values": {"magnetic_order": "antiferromagnetic", "kind_of_order_is_decided_in_this_method": false, "net_moment_μB_per_formula_unit": 0.0, "site_moments_μB": {"Mn": [3.46, -3.46], "Nb": [0.67, -0.67]}, "with_spin_orbit": {"sizes_of_spin_moments_μB": {"Mn": 3.46, "Nb": 0.66}}, "without_it_on_the_same_k_points": {"sizes_of_spin_moments_μB": {"Mn": 3.46, "Nb": 0.67}}, "list_of_orders": [{"order": "the ground state's order (spins opposed in none of the Mn–Mn pairs at 2.79 Å, none at 4.37 Å, all at 6.27 Å and all at 7.09 Å)", "energy_meV_per_magnetic_atom": -1.2}, {"order": "parallel spins on Mn with Nb opposed", "energy_meV_per_magnetic_atom": 0}, {"order": "spins opposed in none of the Mn–Mn pairs at 2.79 Å, half at 4.37 Å, half at 6.27 Å and all at 7.09 Å", "energy_meV_per_magnetic_atom": 72}, {"order": "spins opposed in none of the Mn–Mn pairs at 2.79 Å, half at 4.37 Å, half at 6.27 Å and half at 7.09 Å", "energy_meV_per_magnetic_atom": 79}, {"order": "spins opposed in all of the Mn–Mn pairs at 2.79 Å, all at 4.37 Å, all at 6.27 Å and none at 7.09 Å (no moment on Nb)", "energy_meV_per_magnetic_atom": 88}]}, "ground_state": {"method": "r²SCAN+rVV10", "program": "dft", "energy_above_hull_meV_per_atom": 90}, "notes_on_the_results": {"notes": ["By their coarse meshes of k-points, the list's energies can be several meV off.", "The crystal's relaxation began in space group P2_1/c with 16 atoms in the primitive cell, and ended within 0.03 Å of the higher symmetry of space group Cmce.", "The magnetic order is undecided, since the lowest states are too close to rank with confidence. One of them has a net moment of 2.7 μB per formula unit, and the values are for another. Spins are opposed in all of the Mn–Nb pairs at 2.69 Å and in none of the Mn–Mn pairs at 2.79 Å. The spins form alternating (010) layers, 1.0 to 5.4 Å apart.", "This is the lowest state found from 15 collinear starts. The list's distances and energies, per Mn or Nb atom, are from rougher runs with fewer k-points, on the structure relaxed from parallel spins. With the two compared states relaxed and with the full k-points, this state lies 1.4 meV per Mn or Nb atom below the state whose large Mn spins are parallel. The list leaves out further states, from +79 up."]}}